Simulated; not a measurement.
{"series": "Adsorption of ethyl compounds, EtX, on bare Cu₂O(111)", "what_changes": "the head group X", "about": "These values are gathered from the members' own records, and the series may have further members that aren't given here. A pair of members is compared in the methods that have both. The methods disagree on it if two put it in opposite orders, each by more than any stated margin, and it's otherwise too close to tell if one is within that margin. Signs are counted likewise. A percentage is null where the mean size is within the margin. Agreement between methods doesn't show that they're right.", "quantities": [{"quantity": "adsorption energy, in eV", "methods_and_checks": ["Plane-wave PAW DFT, with one adsorbate in a periodic slab's cell. A learned potential proposed the poses, r²SCAN+rVV10 relaxed the best, and the other functionals took its lowest structure, which they relaxed again on metals and left as it was elsewhere, so another form may be lower in them. Each value is for the lowest structure found in which the adsorbate stays whole, counted from the clean slab and the free adsorbate, and is negative for binding. A member that reacted in every start, or in effect in its lowest structure, is missing. Reactions weren't searched for and no barrier was calculated, so a member with no remark on a lower product may be only metastable too. Members can also differ in their cell, as each one's coverage shows, and unlike surfaces in their slab's thickness and in how fully they're ended."], "members": [{"member": "C2H6", "note": "0.8 per nm²; C bonded to the surface's Cu at 2.29 Å; counted from another form of the clean slab, 0.11 eV below its first in r²SCAN+rVV10", "r²SCAN+rVV10": -0.49, "rev-vdW-DF2": -0.34, "RPBE-D3": -0.49, "HSE06-D3": -0.57, "ωB97M-V": -0.57}, {"member": "EtOH", "note": "0.8 per nm²; O bonded to the surface's Cu at 1.92 Å, hydrogen-bonded; counted from another form of the clean slab, 0.12 eV below its first in r²SCAN+rVV10", "r²SCAN+rVV10": -1.32, "rev-vdW-DF2": -1.15, "RPBE-D3": -1.24, "HSE06-D3": -1.39, "ωB97M-V": -1.52}, {"member": "EtSH", "note": "0.8 per nm²; S bonded to the surface's Cu at 2.15 Å; counted from a metastable form of the clean slab; its class is unchecked against measurements; its own record has a doubt", "r²SCAN+rVV10": -1.65, "rev-vdW-DF2": -1.51, "RPBE-D3": -1.65, "HSE06-D3": -1.78, "ωB97M-V": -1.71}, {"member": "EtCOOH", "note": "0.8 per nm²; O bonded to the surface's Cu at 1.85 Å, hydrogen-bonded; counted from another form of the clean slab, 0.12 eV below its first in r²SCAN+rVV10", "r²SCAN+rVV10": -1.65, "rev-vdW-DF2": -1.47, "RPBE-D3": -1.4, "HSE06-D3": -1.75, "ωB97M-V": -1.78}, {"member": "EtI", "note": "0.8 per nm²; I bonded to the surface's Cu at 2.45 Å; counted from another form of the clean slab, 0.12 eV below its first in r²SCAN+rVV10; its class is unchecked against measurements", "r²SCAN+rVV10": -1.32, "rev-vdW-DF2": -1.15, "RPBE-D3": -1.27, "HSE06-D3": -1.53, "ωB97M-V": -1.39}], "agreement": {"margin": 0.05, "all methods": {"on_each_member's_sign": {"agree": 5, "disagree": 0}, "on_each_pair's_order": {"agree": 8, "disagree": 2}}, "rev-vdW-DF2 against r²SCAN+rVV10": {"on_each_member's_sign": {"agree": 5, "disagree": 0}, "on_each_pair's_order": {"agree": 8, "disagree": 0, "too_close_to_tell": 2}, "mean_difference": 0.162, "mean_absolute_difference_as_percent_of_the_mean_size": 12.6, "mean_absolute_difference_in_changes_between_members_as_percent_of_their_mean_size": 3.8}, "RPBE-D3 against r²SCAN+rVV10": {"on_each_member's_sign": {"agree": 5, "disagree": 0}, "on_each_pair's_order": {"agree": 8, "disagree": 0, "too_close_to_tell": 2}, "mean_difference": 0.076, "mean_absolute_difference_as_percent_of_the_mean_size": 5.9, "mean_absolute_difference_in_changes_between_members_as_percent_of_their_mean_size": 21.9}, "HSE06-D3 against r²SCAN+rVV10": {"on_each_member's_sign": {"agree": 5, "disagree": 0}, "on_each_pair's_order": {"agree": 8, "disagree": 0, "too_close_to_tell": 2}, "mean_difference": -0.118, "mean_absolute_difference_as_percent_of_the_mean_size": 9.2, "mean_absolute_difference_in_changes_between_members_as_percent_of_their_mean_size": 12.5}, "ωB97M-V against r²SCAN+rVV10": {"on_each_member's_sign": {"agree": 5, "disagree": 0}, "on_each_pair's_order": {"agree": 8, "disagree": 0, "too_close_to_tell": 2}, "mean_difference": -0.108, "mean_absolute_difference_as_percent_of_the_mean_size": 8.4, "mean_absolute_difference_in_changes_between_members_as_percent_of_their_mean_size": 12.8}}}]}